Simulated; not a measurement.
{"series": "Core-level shifts of the host's atoms around a guest on a site of Ga in β-Ga₂O₃", "what_changes": "the guest and the charge, and with them at times the shape or the kind of site", "about": "These values are gathered from the members' own records, and the series may have further members that aren't given here. A pair of members is compared in the methods that have both. The methods disagree on it if two put it in opposite orders, each by more than any stated margin, and it's otherwise too close to tell if one is within that margin. Signs are counted likewise. A percentage is null where the mean size is within the margin. Agreement between methods doesn't show that they're right.", "quantities": [{"quantity": "the Ga 2p shift of the defect's own Ga, or else of the one whose bonds it changes most, or if our count of bonds finds none, of the one within 5.5 Å that has the largest initial-state shift, against its own site in the perfect crystal (or, if it's on none, the mean of the sites), in eV", "methods_and_checks": ["Each is a ΔSCF shift in VASP, with a whole core hole, on r²SCAN's structure in a cell of 170 sites, and is positive for a higher binding energy. A small v is a vacancy. This method missed its lab check: r²SCAN's shifts of hosts' atoms were a mean 56% off those measured for the same bonds at surfaces, at interfaces and in films, mostly too large at charged defects and too small at neutral ones, and its shifts of guests were 89% off. That of Si–H in silicon had the wrong sign, and no metal's line was checked."], "members": [{"member": "Ag_Ga(+2)", "note": "The Ga is on or near a site of its own, 3.4 Å from the nearest part of the defect, and has 4 O at 1.83 to 1.89 Å. It was chosen for its initial-state shift. The site of Ga that holds Ag is of kind 2 of 2, which has 6 O at 1.94 to 2.07 Å in the perfect crystal. With the hole the lowest empty level lies only 0.17 eV in r²SCAN and 0.13 eV in PBEsol above the highest filled one, at this k-point, and the far atoms feel only part of the charge that they do of a hole in the perfect crystal (69% in r²SCAN and 69% in PBEsol). So some charge may have fallen towards that hole, or another final state may lie close by, and this shift is less sure.", "r²SCAN": 0.68, "HSE06": 0.79, "PBEsol": 0.62}, {"member": "Ag_Ga(-2)", "note": "The Ga is on or near a site of its own, 3.1 Å from the nearest part of the defect, and has 6 O at 1.87 to 2.10 Å. It was chosen for its initial-state shift. The site of Ga that holds Ag is of kind 2 of 2, which has 6 O at 1.94 to 2.07 Å in the perfect crystal.", "r²SCAN": -0.93, "HSE06": -0.96, "PBEsol": -0.9}, {"member": "Al_Ga(0)", "note": "The Ga is on or near a site of its own, 3.0 Å from the nearest part of the defect, and has 6 O at 1.93 to 2.09 Å. It was chosen for its initial-state shift. The site of Ga that holds Al is of kind 2 of 2, which has 6 O at 1.94 to 2.07 Å in the perfect crystal.", "r²SCAN": 0.03, "HSE06": 0.03, "PBEsol": 0.03}, {"member": "As_Ga(+2)", "note": "The Ga is on or near a site of its own, 3.1 Å from the nearest part of the defect, and has 4 O at 1.82 to 1.93 Å. It was chosen for its initial-state shift. The site of Ga that holds As is of kind 1 of 2, which has 4 O at 1.84 to 1.87 Å in the perfect crystal.", "r²SCAN": 1.01, "HSE06": 1.03, "PBEsol": 0.97}, {"member": "Au_Ga(+2)", "note": "The Ga is on or near a site of its own, 3.2 Å from the nearest part of the defect, and has 6 O at 1.90 to 2.17 Å. It was chosen for its initial-state shift. The site of Ga that holds Au is of kind 2 of 2, which has 6 O at 1.94 to 2.07 Å in the perfect crystal.", "r²SCAN": 0.82, "HSE06": 0.86, "PBEsol": 0.78}, {"member": "Au_Ga(-2)", "note": "The Ga is on or near a site of its own, 3.1 Å from the nearest part of the defect, and has 6 O at 1.87 to 2.06 Å. It was chosen for its initial-state shift. The empty site of Ga is of kind 2 of 2, which has 6 O at 1.94 to 2.07 Å in the perfect crystal.", "r²SCAN": -0.94, "HSE06": -0.96, "PBEsol": -0.9}, {"member": "Be_Ga(-1)", "note": "The Ga is on or near a site of its own, 2.9 Å from the nearest part of the defect, and has 4 O at 1.83 to 1.87 Å. It was chosen for its initial-state shift. The site of Ga that holds Be is of kind 1 of 2, which has 4 O at 1.84 to 1.87 Å in the perfect crystal.", "r²SCAN": -0.41, "HSE06": -0.42, "PBEsol": -0.4}, {"member": "Bi_Ga(+2)", "note": "The Ga is on or near a site of its own, 3.2 Å from the nearest part of the defect, and has 6 O at 1.90 to 2.16 Å. It was chosen for its initial-state shift. The site of Ga that holds Bi is of kind 2 of 2, which has 6 O at 1.94 to 2.07 Å in the perfect crystal.", "r²SCAN": 0.87, "HSE06": 0.89, "PBEsol": 0.83}, {"member": "Ca_Ga(-1)", "note": "The Ga is on or near a site of its own, 3.1 Å from the nearest part of the defect, and has 6 O at 1.89 to 2.07 Å. It was chosen for its initial-state shift. The site of Ga that holds Ca is of kind 2 of 2, which has 6 O at 1.94 to 2.07 Å in the perfect crystal.", "r²SCAN": -0.51, "HSE06": -0.52, "PBEsol": -0.49}, {"member": "Cd_Ga(-1)", "note": "The Ga is on or near a site of its own, 3.1 Å from the nearest part of the defect, and has 6 O at 1.90 to 2.08 Å. It was chosen for its initial-state shift. The site of Ga that holds Cd is of kind 2 of 2, which has 6 O at 1.94 to 2.07 Å in the perfect crystal.", "r²SCAN": -0.51, "HSE06": -0.52, "PBEsol": -0.49}, {"member": "Co_Ga(0)", "note": "The Ga is on or near a site of its own, 3.4 Å from the nearest part of the defect, and has 4 O at 1.84 to 1.88 Å. It was chosen for its initial-state shift. The site of Ga that holds Co is of kind 2 of 2, which has 6 O at 1.94 to 2.07 Å in the perfect crystal. In the search for starts, another spin was too close to this closed shell to tell which is lower.", "r²SCAN": 0.02, "HSE06": 0.02, "PBEsol": 0.01}, {"member": "Cr_Ga(+3)", "note": "The Ga is on or near a site of its own, 3.6 Å from the nearest part of the defect, and has 6 O at 1.88 to 2.37 Å. The site of Ga that holds Cr is of kind 1 of 2, which has 4 O at 1.84 to 1.87 Å in the perfect crystal.", "r²SCAN": 1.09, "HSE06": 1.11, "PBEsol": 1.05}, {"member": "Ge_Ga(+1)", "note": "The Ga is on or near a site of its own, 3.1 Å from the nearest part of the defect, and has 4 O at 1.83 to 1.88 Å. It was chosen for its initial-state shift. The site of Ga that holds Ge is of kind 1 of 2, which has 4 O at 1.84 to 1.87 Å in the perfect crystal.", "r²SCAN": 0.51, "HSE06": 0.52, "PBEsol": 0.49}, {"member": "Hf_Ga(+1)", "note": "The Ga is on or near a site of its own, 3.1 Å from the nearest part of the defect, and has 6 O at 1.92 to 2.13 Å. It was chosen for its initial-state shift. The site of Ga that holds Hf is of kind 2 of 2, which has 6 O at 1.94 to 2.07 Å in the perfect crystal.", "r²SCAN": 0.48, "HSE06": 0.48, "PBEsol": 0.46}, {"member": "Hg_Ga(-1)", "note": "The Ga is on or near a site of its own, 3.1 Å from the nearest part of the defect, and has 6 O at 1.90 to 2.06 Å. It was chosen for its initial-state shift. The site of Ga that holds Hg is of kind 2 of 2, which has 6 O at 1.94 to 2.07 Å in the perfect crystal.", "r²SCAN": -0.52, "HSE06": -0.53, "PBEsol": -0.5}, {"member": "In_Ga(0)", "note": "The Ga is on or near a site of its own, 4.6 Å from the nearest part of the defect, and has 6 O at 1.95 to 2.07 Å. It was chosen for its initial-state shift. The site of Ga that holds In is of kind 2 of 2, which has 6 O at 1.94 to 2.07 Å in the perfect crystal.", "r²SCAN": 0.06, "HSE06": 0.06, "PBEsol": 0.05}, {"member": "Ir_Ga(0)", "note": "The Ga is on or near a site of its own, 3.1 Å from the nearest part of the defect, and has 6 O at 1.93 to 2.06 Å. It was chosen for its initial-state shift. The site of Ga that holds Ir is of kind 2 of 2, which has 6 O at 1.94 to 2.07 Å in the perfect crystal.", "r²SCAN": -0.14, "HSE06": -0.13, "PBEsol": -0.15}, {"member": "K_Ga(-2)", "note": "The Ga is on or near a site of its own, 3.4 Å from the nearest part of the defect, and has 4 O at 1.76 to 1.87 Å. It was chosen for its initial-state shift. The site of Ga that holds K is of kind 2 of 2, which has 6 O at 1.94 to 2.07 Å in the perfect crystal.", "r²SCAN": -0.9, "HSE06": -0.92, "PBEsol": -0.88}, {"member": "Li_Ga(-2)", "note": "The Ga is on or near a site of its own, 3.0 Å from the nearest part of the defect, and has 6 O at 1.87 to 2.16 Å. It was chosen for its initial-state shift. The site of Ga that holds Li is of kind 2 of 2, which has 6 O at 1.94 to 2.07 Å in the perfect crystal.", "r²SCAN": -0.98, "HSE06": -1.0, "PBEsol": -0.94}, {"member": "Mg_Ga(-1)", "note": "The Ga is on or near a site of its own, 3.0 Å from the nearest part of the defect, and has 6 O at 1.90 to 2.11 Å. It was chosen for its initial-state shift. The site of Ga that holds Mg is of kind 2 of 2, which has 6 O at 1.94 to 2.07 Å in the perfect crystal.", "r²SCAN": -0.49, "HSE06": -0.5, "PBEsol": -0.47}, {"member": "Mo_Ga(+3)", "note": "The Ga is on or near a site of its own, 3.6 Å from the nearest part of the defect, and has 6 O at 1.88 to 2.34 Å. The site of Ga that holds Mo is of kind 1 of 2, which has 4 O at 1.84 to 1.87 Å in the perfect crystal.", "r²SCAN": 1.11, "HSE06": 1.12, "PBEsol": 1.08}, {"member": "Na_Ga(-2)", "note": "The Ga is on or near a site of its own, 3.0 Å from the nearest part of the defect, and has 6 O at 1.87 to 2.13 Å. It was chosen for its initial-state shift. The site of Ga that holds Na is of kind 2 of 2, which has 6 O at 1.94 to 2.07 Å in the perfect crystal.", "r²SCAN": -0.96, "HSE06": -0.98, "PBEsol": -0.92}, {"member": "Nb_Ga(+2)", "note": "The Ga is on or near a site of its own, 3.1 Å from the nearest part of the defect, and has 6 O at 1.91 to 2.16 Å. It was chosen for its initial-state shift. The site of Ga that holds Nb is of kind 2 of 2, which has 6 O at 1.94 to 2.07 Å in the perfect crystal.", "r²SCAN": 0.95, "HSE06": 0.97, "PBEsol": 0.91}, {"member": "Ni_Ga(+1)", "note": "The Ga is on or near a site of its own, 3.1 Å from the nearest part of the defect, and has 6 O at 1.92 to 2.11 Å. It was chosen for its initial-state shift. The site of Ga that holds Ni is of kind 2 of 2, which has 6 O at 1.94 to 2.07 Å in the perfect crystal.", "r²SCAN": 0.38, "HSE06": 0.42, "PBEsol": 0.35}, {"member": "P_Ga(+2)", "note": "The Ga is on or near a site of its own, 3.6 Å from the nearest part of the defect, and has 6 O at 1.90 to 2.42 Å. The site of Ga that holds P is of kind 1 of 2, which has 4 O at 1.84 to 1.87 Å in the perfect crystal.", "r²SCAN": 0.79, "HSE06": 0.79, "PBEsol": 0.76}, {"member": "Pb_Ga(+1)", "note": "The Ga is on or near a site of its own, 3.4 Å from the nearest part of the defect, and has 4 O at 1.82 to 1.86 Å. It was chosen for its initial-state shift. The site of Ga that holds Pb is of kind 2 of 2, which has 6 O at 1.94 to 2.07 Å in the perfect crystal.", "r²SCAN": 0.44, "HSE06": 0.45, "PBEsol": 0.42}, {"member": "Pb_Ga(-1)", "note": "The Ga is on or near a site of its own, 3.1 Å from the nearest part of the defect, and has 6 O at 1.90 to 2.05 Å. It was chosen for its initial-state shift. The site of Ga that holds Pb is of kind 2 of 2, which has 6 O at 1.94 to 2.07 Å in the perfect crystal.", "r²SCAN": -0.48, "HSE06": -0.5, "PBEsol": -0.44}, {"member": "Pd_Ga(+1)", "note": "The Ga is on or near a site of its own, 3.1 Å from the nearest part of the defect, and has 6 O at 1.91 to 2.12 Å. It was chosen for its initial-state shift. The site of Ga that holds Pd is of kind 2 of 2, which has 6 O at 1.94 to 2.07 Å in the perfect crystal.", "r²SCAN": 0.4, "HSE06": 0.42, "PBEsol": 0.38}, {"member": "Pt_Ga(+1)", "note": "The Ga is on or near a site of its own, 3.1 Å from the nearest part of the defect, and has 6 O at 1.91 to 2.13 Å. It was chosen for its initial-state shift. The site of Ga that holds Pt is of kind 2 of 2, which has 6 O at 1.94 to 2.07 Å in the perfect crystal.", "r²SCAN": 0.42, "HSE06": 0.44, "PBEsol": 0.39}, {"member": "Re_Ga(+4)", "note": "The Ga is on or near a site of its own, 3.7 Å from the nearest part of the defect, and has 6 O at 1.90 to 2.33 Å. The site of Ga that holds Re is of kind 1 of 2, which has 4 O at 1.84 to 1.87 Å in the perfect crystal.", "r²SCAN": 1.44, "HSE06": 1.46, "PBEsol": 1.4}, {"member": "Rh_Ga(0)", "note": "The Ga is on or near a site of its own, 3.4 Å from the nearest part of the defect, and has 4 O at 1.83 to 1.87 Å. It was chosen for its initial-state shift. The site of Ga that holds Rh is of kind 2 of 2, which has 6 O at 1.94 to 2.07 Å in the perfect crystal.", "r²SCAN": -0.11, "HSE06": -0.1, "PBEsol": -0.11}, {"member": "Sb_Ga(+2)", "note": "The Ga is on or near a site of its own, 3.1 Å from the nearest part of the defect, and has 6 O at 1.90 to 2.18 Å. It was chosen for its initial-state shift. The site of Ga that holds Sb is of kind 2 of 2, which has 6 O at 1.94 to 2.07 Å in the perfect crystal.", "r²SCAN": 0.93, "HSE06": 0.95, "PBEsol": 0.89}, {"member": "Sc_Ga(0)", "note": "The Ga is on or near a site of its own, 4.6 Å from the nearest part of the defect, and has 6 O at 1.95 to 2.07 Å. It was chosen for its initial-state shift. The site of Ga that holds Sc is of kind 2 of 2, which has 6 O at 1.94 to 2.07 Å in the perfect crystal.", "r²SCAN": 0.03, "HSE06": 0.03, "PBEsol": 0.03}, {"member": "Si_Ga(+1)", "note": "The Ga is on or near a site of its own, 3.0 Å from the nearest part of the defect, and has 4 O at 1.83 to 1.89 Å. It was chosen for its initial-state shift. The site of Ga that holds Si is of kind 1 of 2, which has 4 O at 1.84 to 1.87 Å in the perfect crystal.", "r²SCAN": 0.57, "HSE06": 0.57, "PBEsol": 0.54}, {"member": "Sn_Ga(+1)", "note": "The Ga is on or near a site of its own, 3.1 Å from the nearest part of the defect, and has 6 O at 1.92 to 2.13 Å. It was chosen for its initial-state shift. The site of Ga that holds Sn is of kind 2 of 2, which has 6 O at 1.94 to 2.07 Å in the perfect crystal.", "r²SCAN": 0.46, "HSE06": 0.46, "PBEsol": 0.44}, {"member": "Sr_Ga(-1)", "note": "The Ga is on or near a site of its own, 3.4 Å from the nearest part of the defect, and has 4 O at 1.78 to 1.86 Å. It was chosen for its initial-state shift. The site of Ga that holds Sr is of kind 2 of 2, which has 6 O at 1.94 to 2.07 Å in the perfect crystal.", "r²SCAN": -0.5, "HSE06": -0.51, "PBEsol": -0.48}, {"member": "Ta_Ga(+2)", "note": "The Ga is on or near a site of its own, 3.1 Å from the nearest part of the defect, and has 6 O at 1.90 to 2.18 Å. It was chosen for its initial-state shift. The site of Ga that holds Ta is of kind 2 of 2, which has 6 O at 1.94 to 2.07 Å in the perfect crystal.", "r²SCAN": 0.96, "HSE06": 0.98, "PBEsol": 0.93}, {"member": "Ti_Ga(+1)", "note": "The Ga is on or near a site of its own, 3.3 Å from the nearest part of the defect, and has 4 O at 1.82 to 1.87 Å. It was chosen for its initial-state shift. The site of Ga that holds Ti is of kind 2 of 2, which has 6 O at 1.94 to 2.08 Å in the perfect crystal.", "r²SCAN": 0.49, "HSE06": 0.5, "PBEsol": 0.47}, {"member": "V_Ga(+2)", "note": "The Ga is on or near a site of its own, 3.1 Å from the nearest part of the defect, and has 4 O at 1.82 to 1.93 Å. It was chosen for its initial-state shift. The site of Ga that holds V is of kind 1 of 2, which has 4 O at 1.84 to 1.87 Å in the perfect crystal.", "r²SCAN": 0.94, "HSE06": 0.96, "PBEsol": 0.9}, {"member": "W_Ga(+3)", "note": "The Ga is on or near a site of its own, 3.2 Å from the nearest part of the defect, and has 6 O at 1.89 to 2.24 Å. The site of Ga that holds W is of kind 2 of 2, which has 6 O at 1.94 to 2.07 Å in the perfect crystal.", "r²SCAN": 1.4, "HSE06": 1.43, "PBEsol": 1.35}, {"member": "Zn_Ga(-1)", "note": "The Ga is on or near a site of its own, 3.0 Å from the nearest part of the defect, and has 6 O at 1.90 to 2.10 Å. It was chosen for its initial-state shift. The site of Ga that holds Zn is of kind 2 of 2, which has 6 O at 1.94 to 2.07 Å in the perfect crystal.", "r²SCAN": -0.51, "HSE06": -0.52, "PBEsol": -0.49}, {"member": "Zr_Ga(+1)", "note": "The Ga is on or near a site of its own, 3.3 Å from the nearest part of the defect, and has 4 O at 1.82 to 1.86 Å. It was chosen for its initial-state shift. The site of Ga that holds Zr is of kind 2 of 2, which has 6 O at 1.94 to 2.07 Å in the perfect crystal.", "r²SCAN": 0.49, "HSE06": 0.49, "PBEsol": 0.47}], "agreement": {"margin": 0.1, "all methods": {"on_each_member's_sign": {"agree": 37, "disagree": 0, "too_close_to_tell": 5}, "on_each_pair's_order": {"agree": 748, "disagree": 0, "too_close_to_tell": 113}}, "HSE06 against r²SCAN": {"on_each_member's_sign": {"agree": 37, "disagree": 0, "too_close_to_tell": 5}, "on_each_pair's_order": {"agree": 751, "disagree": 0, "too_close_to_tell": 110}, "mean_difference": 0.00667, "mean_absolute_difference_as_percent_of_the_mean_size": 2.6, "mean_absolute_difference_in_changes_between_members_as_percent_of_their_mean_size": 2.9}, "PBEsol against r²SCAN": {"on_each_member's_sign": {"agree": 38, "disagree": 0, "too_close_to_tell": 4}, "on_each_pair's_order": {"agree": 757, "disagree": 0, "too_close_to_tell": 104}, "mean_difference": -0.0105, "mean_absolute_difference_as_percent_of_the_mean_size": 4.2, "mean_absolute_difference_in_changes_between_members_as_percent_of_their_mean_size": 4.0}}}, {"quantity": "the O 1s shift of any O that is bonded to H, or else of the defect's own O, or else of the one whose bonds it changes most, or if our count of bonds finds none, of the one within 5.5 Å that has the largest initial-state shift, against its own site in the perfect crystal (or, if it's on none, the mean of the sites), in eV", "methods_and_checks": ["Each is a ΔSCF shift in VASP, with a whole core hole, on r²SCAN's structure in a cell of 170 sites, and is positive for a higher binding energy. A small v is a vacancy. This method missed its lab check: r²SCAN's shifts of hosts' atoms were a mean 56% off those measured for the same bonds at surfaces, at interfaces and in films, mostly too large at charged defects and too small at neutral ones, and its shifts of guests were 89% off. That of Si–H in silicon had the wrong sign, and no metal's line was checked."], "members": [{"member": "Ag_Ga(-2)", "note": "The O is on or near a site of its own, 2.2 Å from the nearest part of the defect, and has 2 Ga at 1.78 Å and 1 Ag at 2.21 Å. The site of Ga that holds Ag is of kind 2 of 2, which has 6 O at 1.94 to 2.07 Å in the perfect crystal.", "r²SCAN": -1.62, "HSE06": -1.64, "PBEsol": -1.53}, {"member": "Al_Ga(0)", "note": "The O is on or near a site of its own, 1.9 Å from the nearest part of the defect, and has 2 Ga at 1.84 to 1.95 Å and 1 Al at 1.88 Å. The site of Ga that holds Al is of kind 2 of 2, which has 6 O at 1.94 to 2.07 Å in the perfect crystal.", "r²SCAN": 0.0, "HSE06": -0.01, "PBEsol": -0.01}, {"member": "As_Ga(+2)", "note": "The O is on or near a site of its own, 1.7 Å from the nearest part of the defect, and has 1 As at 1.71 Å and 1 Ga at 2.12 Å. The site of Ga that holds As is of kind 1 of 2, which has 4 O at 1.84 to 1.87 Å in the perfect crystal.", "r²SCAN": 1.83, "HSE06": 1.88, "PBEsol": 1.66}, {"member": "As_Ga(0)", "note": "The O is on or near a site of its own, 1.9 Å from the nearest part of the defect, and has 2 Ga at 1.86 to 2.04 Å and 1 As at 1.91 Å. The site of Ga that holds As is of kind 2 of 2, which has 6 O at 1.94 to 2.07 Å in the perfect crystal. Another O shifts the other way, by -0.53 eV in r²SCAN.", "r²SCAN": 0.32, "HSE06": 0.32, "PBEsol": 0.27}, {"member": "Au_Ga(+2)", "note": "The O is on or near a site of its own, 2.0 Å from the nearest part of the defect, and has 2 Ga at 1.89 to 2.01 Å and 1 Au at 2.00 Å. The site of Ga that holds Au is of kind 2 of 2, which has 6 O at 1.94 to 2.07 Å in the perfect crystal. With the hole the lowest empty level lies only 0.13 eV in r²SCAN above the highest filled one, at this k-point, and the far atoms feel only part of the charge that they do of a hole in the perfect crystal (53% in r²SCAN and 68% in HSE06). So some charge may have fallen towards that hole, or another final state may lie close by, and this shift is less sure.", "r²SCAN": 1.35, "HSE06": 1.52}, {"member": "Au_Ga(-2)", "note": "The O is on or near a site of its own, 2.0 Å from the nearest part of the defect, and has 2 Ga at 1.86 to 1.88 Å and 1 Au at 2.04 Å. The empty site of Ga is of kind 2 of 2, which has 6 O at 1.94 to 2.07 Å in the perfect crystal.", "r²SCAN": -0.96, "HSE06": -0.97, "PBEsol": -0.87}, {"member": "Au_Ga(0)", "note": "The O is on or near a site of its own, 2.0 Å from the nearest part of the defect, and has 2 Ga at 1.86 to 1.98 Å and 1 Au at 2.02 Å. The site of Ga that holds Au is of kind 2 of 2, which has 6 O at 1.94 to 2.07 Å in the perfect crystal. Another O shifts the other way, by -1.15 eV in r²SCAN.", "r²SCAN": 0.24, "HSE06": 0.3, "PBEsol": 0.24}, {"member": "Be_Ga(-1)", "note": "The O is on or near a site of its own, 1.7 Å from the nearest part of the defect, and has 1 Be at 1.68 Å and 2 Ga at 1.92 Å. The site of Ga that holds Be is of kind 1 of 2, which has 4 O at 1.84 to 1.87 Å in the perfect crystal.", "r²SCAN": -0.94, "HSE06": -0.96, "PBEsol": -0.91}, {"member": "Bi_Ga(+2)", "note": "The O is on or near a site of its own, 2.1 Å from the nearest part of the defect, and has 3 Ga at 1.92 to 2.16 Å and 1 Bi at 2.14 Å. The site of Ga that holds Bi is of kind 2 of 2, which has 6 O at 1.94 to 2.07 Å in the perfect crystal.", "r²SCAN": 1.15, "HSE06": 1.22, "PBEsol": 1.07}, {"member": "Bi_Ga(0)", "note": "The O is on or near a site of its own, 2.2 Å from the nearest part of the defect, and has 2 Ga at 1.81 Å and 1 Bi at 2.22 Å. The site of Ga that holds Bi is of kind 2 of 2, which has 6 O at 1.94 to 2.07 Å in the perfect crystal.", "r²SCAN": -0.57, "HSE06": -0.58, "PBEsol": -0.52}, {"member": "Ca_Ga(-1)", "note": "The O is on or near a site of its own, 2.2 Å from the nearest part of the defect, and has 2 Ga at 1.79 Å and 1 Ca at 2.16 Å. The site of Ga that holds Ca is of kind 2 of 2, which has 6 O at 1.94 to 2.07 Å in the perfect crystal.", "r²SCAN": -1.06, "HSE06": -1.08, "PBEsol": -1.02}, {"member": "Cd_Ga(-1)", "note": "The O is on or near a site of its own, 2.1 Å from the nearest part of the defect, and has 2 Ga at 1.80 Å and 1 Cd at 2.14 Å. The site of Ga that holds Cd is of kind 2 of 2, which has 6 O at 1.94 to 2.07 Å in the perfect crystal.", "r²SCAN": -0.95, "HSE06": -0.96, "PBEsol": -0.91}, {"member": "Co_Ga(0)", "note": "The O is on or near a site of its own, 1.9 Å from the nearest part of the defect, and has 3 Ga at 1.87 to 2.08 Å and 1 Co at 1.93 Å. The site of Ga that holds Co is of kind 2 of 2, which has 6 O at 1.94 to 2.07 Å in the perfect crystal. In the search for starts, another spin was too close to this closed shell to tell which is lower.", "r²SCAN": 0.04, "HSE06": 0.06, "PBEsol": 0.07}, {"member": "Ge_Ga(+1)", "note": "The O is on or near a site of its own, 1.8 Å from the nearest part of the defect, and has 1 Ge at 1.78 Å and 3 Ga at 2.06 to 2.18 Å. The site of Ga that holds Ge is of kind 1 of 2, which has 4 O at 1.84 to 1.87 Å in the perfect crystal.", "r²SCAN": 0.84, "HSE06": 0.86, "PBEsol": 0.77}, {"member": "Hf_Ga(+1)", "note": "The O is on or near a site of its own, 2.0 Å from the nearest part of the defect, and has 2 Ga at 1.86 to 1.99 Å and 1 Hf at 2.01 Å. The site of Ga that holds Hf is of kind 2 of 2, which has 6 O at 1.94 to 2.07 Å in the perfect crystal.", "r²SCAN": 0.66, "HSE06": 0.67, "PBEsol": 0.62}, {"member": "Hg_Ga(-1)", "note": "The O is on or near a site of its own, 2.2 Å from the nearest part of the defect, and has 2 Ga at 1.80 Å and 1 Hg at 2.19 Å. The site of Ga that holds Hg is of kind 2 of 2, which has 6 O at 1.94 to 2.07 Å in the perfect crystal.", "r²SCAN": -1.0, "HSE06": -1.0, "PBEsol": -0.96}, {"member": "In_Ga(0)", "note": "The O is on or near a site of its own, 2.1 Å from the nearest part of the defect, and has 2 Ga at 1.82 Å and 1 In at 2.07 Å. The site of Ga that holds In is of kind 2 of 2, which has 6 O at 1.94 to 2.07 Å in the perfect crystal.", "r²SCAN": -0.13, "HSE06": -0.13, "PBEsol": -0.13}, {"member": "Ir_Ga(0)", "note": "The O is on or near a site of its own, 2.1 Å from the nearest part of the defect, and has 3 Ga at 1.88 to 2.06 Å and 1 Ir at 2.08 Å. The site of Ga that holds Ir is of kind 2 of 2, which has 6 O at 1.94 to 2.07 Å in the perfect crystal.", "r²SCAN": 0.25, "HSE06": 0.27, "PBEsol": 0.31}, {"member": "K_Ga(-2)", "note": "The O is on or near a site of its own, 2.3 Å from the nearest part of the defect, and has 2 Ga at 1.76 Å and 1 K at 2.29 Å. The site of Ga that holds K is of kind 2 of 2, which has 6 O at 1.94 to 2.07 Å in the perfect crystal.", "r²SCAN": -1.9, "HSE06": -1.94, "PBEsol": -1.83}, {"member": "Li_Ga(-2)", "note": "The O is on or near a site of its own, 2.0 Å from the nearest part of the defect, and has 2 Ga at 1.79 to 1.87 Å and 1 Li at 2.03 Å. The site of Ga that holds Li is of kind 2 of 2, which has 6 O at 1.94 to 2.07 Å in the perfect crystal.", "r²SCAN": -1.63, "HSE06": -1.67, "PBEsol": -1.57}, {"member": "Mg_Ga(-1)", "note": "The O is on or near a site of its own, 2.0 Å from the nearest part of the defect, and has 2 Ga at 1.81 to 1.90 Å and 1 Mg at 2.02 Å. The site of Ga that holds Mg is of kind 2 of 2, which has 6 O at 1.94 to 2.07 Å in the perfect crystal.", "r²SCAN": -0.9, "HSE06": -0.93, "PBEsol": -0.87}, {"member": "Mo_Ga(+3)", "note": "The O is on or near a site of its own, 1.8 Å from the nearest part of the defect, and has 1 Mo at 1.76 Å and 1 Ga at 2.19 Å. The site of Ga that holds Mo is of kind 1 of 2, which has 4 O at 1.84 to 1.87 Å in the perfect crystal.", "r²SCAN": 2.11, "HSE06": 2.23, "PBEsol": 1.95}, {"member": "Na_Ga(-2)", "note": "The O is on or near a site of its own, 2.1 Å from the nearest part of the defect, and has 2 Ga at 1.78 Å and 1 Na at 2.11 Å. The site of Ga that holds Na is of kind 2 of 2, which has 6 O at 1.94 to 2.07 Å in the perfect crystal.", "r²SCAN": -1.69, "HSE06": -1.73, "PBEsol": -1.64}, {"member": "Nb_Ga(+2)", "note": "The O is on or near a site of its own, 1.9 Å from the nearest part of the defect, and has 1 Nb at 1.90 Å and 2 Ga at 1.91 to 2.09 Å. The site of Ga that holds Nb is of kind 2 of 2, which has 6 O at 1.94 to 2.07 Å in the perfect crystal.", "r²SCAN": 1.51, "HSE06": 1.57, "PBEsol": 1.41}, {"member": "Ni_Ga(+1)", "note": "The O is on or near a site of its own, 1.9 Å from the nearest part of the defect, and has 2 Ga at 1.88 to 1.99 Å and 1 Ni at 1.89 Å. The site of Ga that holds Ni is of kind 2 of 2, which has 6 O at 1.94 to 2.07 Å in the perfect crystal. With the hole the lowest empty level lies only 0.18 eV in r²SCAN and 0.12 eV in PBEsol above the highest filled one, at this k-point, and the far atoms feel only part of the charge that they do of a hole in the perfect crystal (67% in r²SCAN and 63% in PBEsol). So some charge may have fallen towards that hole, or another final state may lie close by, and this shift is less sure.", "r²SCAN": 0.41, "HSE06": 0.53, "PBEsol": 0.37}, {"member": "P_Ga(+2)", "note": "The O is on or near a site of its own, 1.6 Å from the nearest part of the defect, and has 1 P at 1.55 Å and 1 Ga at 2.14 Å. The site of Ga that holds P is of kind 1 of 2, which has 4 O at 1.84 to 1.87 Å in the perfect crystal.", "r²SCAN": 1.76, "HSE06": 1.77, "PBEsol": 1.6}, {"member": "Pb_Ga(+1)", "note": "The O is on or near a site of its own, 2.1 Å from the nearest part of the defect, and has 2 Ga at 1.86 to 1.97 Å and 1 Pb at 2.11 Å. The site of Ga that holds Pb is of kind 2 of 2, which has 6 O at 1.94 to 2.07 Å in the perfect crystal.", "r²SCAN": 0.56, "HSE06": 0.61, "PBEsol": 0.52}, {"member": "Pb_Ga(-1)", "note": "The O is on or near a site of its own, 2.3 Å from the nearest part of the defect, and has 2 Ga at 1.79 Å and 1 Pb at 2.28 Å. The site of Ga that holds Pb is of kind 2 of 2, which has 6 O at 1.94 to 2.07 Å in the perfect crystal.", "r²SCAN": -1.28, "HSE06": -1.31, "PBEsol": -1.18}, {"member": "Pd_Ga(+1)", "note": "The O is on or near a site of its own, 2.0 Å from the nearest part of the defect, and has 2 Ga at 1.86 to 1.97 Å and 1 Pd at 1.99 Å. The site of Ga that holds Pd is of kind 2 of 2, which has 6 O at 1.94 to 2.07 Å in the perfect crystal.", "r²SCAN": 0.59, "HSE06": 0.66, "PBEsol": 0.59}, {"member": "Pt_Ga(+1)", "note": "The O is on or near a site of its own, 2.0 Å from the nearest part of the defect, and has 2 Ga at 1.86 to 1.97 Å and 1 Pt at 2.01 Å. The site of Ga that holds Pt is of kind 2 of 2, which has 6 O at 1.94 to 2.07 Å in the perfect crystal.", "r²SCAN": 0.78, "HSE06": 0.82, "PBEsol": 0.79}, {"member": "Pt_Ga(-1)", "note": "The O is on or near a site of its own, 2.1 Å from the nearest part of the defect, and has 3 Ga at 1.88 to 2.08 Å and 1 Pt at 2.07 Å. The site of Ga that holds Pt is of kind 2 of 2, which has 6 O at 1.94 to 2.07 Å in the perfect crystal.", "r²SCAN": -0.04, "HSE06": -0.03, "PBEsol": 0.02}, {"member": "Re_Ga(+4)", "note": "The O is on or near a site of its own, 1.7 Å from the nearest part of the defect, and has 1 Re at 1.74 Å. The site of Ga that holds Re is of kind 1 of 2, which has 4 O at 1.84 to 1.87 Å in the perfect crystal. With the hole the lowest empty level lies only 0.08 eV in r²SCAN and 0.07 eV in PBEsol above the highest filled one, at this k-point, and the far atoms feel only part of the charge that they do of a hole in the perfect crystal (66% in r²SCAN and 64% in PBEsol). So some charge may have fallen towards that hole, or another final state may lie close by, and this shift is less sure.", "r²SCAN": 2.78, "HSE06": 2.97, "PBEsol": 2.58}, {"member": "Rh_Ga(0)", "note": "The O is on or near a site of its own, 2.0 Å from the nearest part of the defect, and has 3 Ga at 1.87 to 2.08 Å and 1 Rh at 2.02 Å. The site of Ga that holds Rh is of kind 2 of 2, which has 6 O at 1.94 to 2.07 Å in the perfect crystal.", "r²SCAN": 0.12, "HSE06": 0.15, "PBEsol": 0.17}, {"member": "Sb_Ga(+2)", "note": "The O is on or near a site of its own, 2.0 Å from the nearest part of the defect, and has 3 Ga at 1.93 to 2.19 Å and 1 Sb at 2.02 Å. The site of Ga that holds Sb is of kind 2 of 2, which has 6 O at 1.94 to 2.07 Å in the perfect crystal.", "r²SCAN": 1.39, "HSE06": 1.43, "PBEsol": 1.3}, {"member": "Sb_Ga(0)", "note": "The O is on or near a site of its own, 2.1 Å from the nearest part of the defect, and has 2 Ga at 1.82 Å and 1 Sb at 2.15 Å. The site of Ga that holds Sb is of kind 2 of 2, which has 6 O at 1.94 to 2.07 Å in the perfect crystal.", "r²SCAN": -0.55, "HSE06": -0.59, "PBEsol": -0.47}, {"member": "Sc_Ga(0)", "note": "The O is on or near a site of its own, 2.1 Å from the nearest part of the defect, and has 3 Ga at 1.86 to 2.07 Å and 1 Sc at 2.13 Å. The site of Ga that holds Sc is of kind 2 of 2, which has 6 O at 1.94 to 2.07 Å in the perfect crystal.", "r²SCAN": -0.18, "HSE06": -0.16, "PBEsol": -0.19}, {"member": "Si_Ga(+1)", "note": "The O is on or near a site of its own, 1.7 Å from the nearest part of the defect, and has 1 Si at 1.66 Å and 1 Ga at 2.07 Å. The site of Ga that holds Si is of kind 1 of 2, which has 4 O at 1.84 to 1.87 Å in the perfect crystal.", "r²SCAN": 0.71, "HSE06": 0.7, "PBEsol": 0.62}, {"member": "Sn_Ga(+1)", "note": "The O is on or near a site of its own, 2.0 Å from the nearest part of the defect, and has 2 Ga at 1.86 to 1.98 Å and 1 Sn at 2.03 Å. The site of Ga that holds Sn is of kind 2 of 2, which has 6 O at 1.94 to 2.07 Å in the perfect crystal.", "r²SCAN": 0.74, "HSE06": 0.76, "PBEsol": 0.69}, {"member": "Sr_Ga(-1)", "note": "The O is on or near a site of its own, 2.3 Å from the nearest part of the defect, and has 2 Ga at 1.78 Å and 1 Sr at 2.26 Å. The site of Ga that holds Sr is of kind 2 of 2, which has 6 O at 1.94 to 2.07 Å in the perfect crystal.", "r²SCAN": -1.22, "HSE06": -1.24, "PBEsol": -1.17}, {"member": "Ta_Ga(+2)", "note": "The O is on or near a site of its own, 1.9 Å from the nearest part of the defect, and has 2 Ga at 1.90 to 2.07 Å and 1 Ta at 1.92 Å. The site of Ga that holds Ta is of kind 2 of 2, which has 6 O at 1.94 to 2.07 Å in the perfect crystal.", "r²SCAN": 1.51, "HSE06": 1.56, "PBEsol": 1.42}, {"member": "Ti_Ga(+1)", "note": "The O is on or near a site of its own, 1.9 Å from the nearest part of the defect, and has 2 Ga at 1.87 to 2.03 Å and 1 Ti at 1.88 Å. The site of Ga that holds Ti is of kind 2 of 2, which has 6 O at 1.94 to 2.08 Å in the perfect crystal.", "r²SCAN": 0.69, "HSE06": 0.74, "PBEsol": 0.64}, {"member": "V_Ga(+2)", "note": "The O is on or near a site of its own, 1.7 Å from the nearest part of the defect, and has 1 V at 1.73 Å and 1 Ga at 2.11 Å. The site of Ga that holds V is of kind 1 of 2, which has 4 O at 1.84 to 1.87 Å in the perfect crystal.", "r²SCAN": 1.04, "HSE06": 1.12, "PBEsol": 0.93}, {"member": "W_Ga(+3)", "note": "The O is on or near a site of its own, 1.9 Å from the nearest part of the defect, and has 1 W at 1.94 Å and 3 Ga at 1.95 to 2.26 Å. The site of Ga that holds W is of kind 2 of 2, which has 6 O at 1.94 to 2.07 Å in the perfect crystal.", "r²SCAN": 1.56, "HSE06": 1.65, "PBEsol": 1.44}, {"member": "Y_Ga(0)", "note": "The O is on or near a site of its own, 2.1 Å from the nearest part of the defect, and has 2 Ga at 1.82 Å and 1 Y at 2.14 Å. The site of Ga that holds Y is of kind 2 of 2, which has 6 O at 1.94 to 2.07 Å in the perfect crystal. Another O shifts the other way, by +0.21 eV in r²SCAN.", "r²SCAN": -0.3, "HSE06": -0.31, "PBEsol": -0.29}, {"member": "Zn_Ga(-1)", "note": "The O is on or near a site of its own, 2.0 Å from the nearest part of the defect, and has 2 Ga at 1.81 to 1.90 Å and 1 Zn at 2.03 Å. The site of Ga that holds Zn is of kind 2 of 2, which has 6 O at 1.94 to 2.07 Å in the perfect crystal.", "r²SCAN": -0.84, "HSE06": -0.86, "PBEsol": -0.8}, {"member": "Zr_Ga(+1)", "note": "The O is on or near a site of its own, 2.0 Å from the nearest part of the defect, and has 2 Ga at 1.86 to 1.98 Å and 1 Zr at 2.02 Å. The site of Ga that holds Zr is of kind 2 of 2, which has 6 O at 1.94 to 2.07 Å in the perfect crystal.", "r²SCAN": 0.63, "HSE06": 0.65, "PBEsol": 0.59}], "agreement": {"margin": 0.1, "all methods": {"on_each_member's_sign": {"agree": 43, "disagree": 0, "too_close_to_tell": 3}, "on_each_pair's_order": {"agree": 967, "disagree": 0, "too_close_to_tell": 68}}, "HSE06 against r²SCAN": {"on_each_member's_sign": {"agree": 43, "disagree": 0, "too_close_to_tell": 3}, "on_each_pair's_order": {"agree": 973, "disagree": 0, "too_close_to_tell": 62}, "mean_difference": 0.0241, "mean_absolute_difference_as_percent_of_the_mean_size": 4.3, "mean_absolute_difference_in_changes_between_members_as_percent_of_their_mean_size": 4.4}, "PBEsol against r²SCAN": {"on_each_member's_sign": {"agree": 42, "disagree": 0, "too_close_to_tell": 3}, "on_each_pair's_order": {"agree": 928, "disagree": 0, "too_close_to_tell": 62}, "mean_difference": -0.0153, "mean_absolute_difference_as_percent_of_the_mean_size": 6.8, "mean_absolute_difference_in_changes_between_members_as_percent_of_their_mean_size": 6.8}}}]}